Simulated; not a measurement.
{"formula": "Ag2RuO4", "space_group": "C2/m", "property": "orbital make-up of the electronic states", "method": {"name": "r²SCAN, with Löwdin's projections of the states", "program": "our DFT code", "known_error": "In our tests on 61 crystals, our DFT code and VASP agreed within 0.05 eV on a centre and 1 point on a share nine times in ten, but another choice of orbitals often changes a share by 10 to 60% of itself, and typically moves a centre by 0.1 eV, or by 0.3 for an early metal's d and 0.7 for a metal's p."}, "notes": ["Our DFT code projects the states on free atoms' orbitals, made orthogonal by Löwdin's method, and our own script averages over energy, so counts and shares are approximate.", "A shell's centre is the mean energy of the middle 80% of its filled states, over all its element's atoms, and its marks are the means around their 10% and 90% points. Its count includes its share of the bonds, so a formally empty shell has one too.", "What a shell has below the lowest energy that is counted, as in the 2s bands of N, O and F, is left out, so its count can be short.", "Energies are from the Fermi level, and states are counted down to −12 eV. A shell may have gaps between its marks, so its centre is a mean and needn't be a level. Weight in a distant band can pull a mark far out, and the centre too.", "Densities of states are of both spins, and are converged to about 5%, except beside narrow peaks and in dips. Those at the Fermi level are averaged over about 0.1 eV, so beside a steep edge they take in its tail.", "The rest of the states lies in shells that aren't named, such as most elements' outer s, or in no orbital, as between the atoms. Most metals' empty p shells aren't projected on, so their neighbours' counts and shares take in part of that weight.", "The remaining notes are on the crystal's structure and ground state.", "r²SCAN puts Cu's and Ag's filled d levels too high, so such a compound's gap is typically 0.8 to 1.5 eV too narrow, and can close."], "structure": {"cell": {"a": 12.192, "b": 3.055, "c": 5.128, "beta": 112.44}, "sites": [["Ag", "4i", 0.3072, 0, 0.3383], ["Ru", "2a", 0, 0, 0], ["O", "4i", 0.1439, 0, 0.9707], ["O", "4i", 0.4486, 0, 0.7349]], "relaxed_in": "r²SCAN", "starting_structure": "a guess, made by putting other elements into another crystal's structure, and relaxing or resizing it with learned potentials"}, "values": {"filled_shells": {"Ag 4d": {"electrons_per_atom": 9.6, "centre_eV": -3.27, "lower_mark_eV": -5.2, "upper_mark_eV": -1.6}, "Ru 4d": {"electrons_per_atom": 5.6, "centre_eV": -4.26, "lower_mark_eV": -7.1, "upper_mark_eV": -0.5}, "O 2p": {"electrons_per_atom": 4.8, "centre_eV": -3.95, "lower_mark_eV": -6.7, "upper_mark_eV": -1.1}}, "states_at_the_fermi_level_per_eV_per_atom": 0.25, "mean_states_per_eV_per_atom_in_ranges_from_the_fermi_level": {"−1.5 to 0 eV": 0.64, "−0.3 to 0 eV": 0.43, "0 to 0.3 eV": 0.29, "0 to 1.5 eV": 0.38}, "shares_at_the_fermi_level_percent": {"Ru 4d": 46, "O 2p": 37, "Ag 4d": 10, "the rest": 8}, "states_at_the_fermi_level_per_eV_per_atom_of_its_element": {"Ag 4d": 0.083, "Ru 4d": 0.8, "O 2p": 0.16}}, "ground_state": {"method": "r²SCAN", "program": "our DFT code", "energy_above_hull_meV_per_atom": 20, "magnetic_order": "none"}, "notes_on_the_results": {"notes": ["Within 1.5 eV of the Fermi level the density of states, per eV and atom and averaged over about 0.1 eV, is highest (1.13) at +0.70 eV. It stays above half of that from +0.28 to +0.83 eV. Within 1.5 eV of the Fermi level it is lowest (0.000) at the upper end of that range."]}, "run_times": {"this_property": ["Our DFT code, r²SCAN single point with density of states (7 atoms, 1,152 k-points, 6,776-point k-mesh for the density of states): 34 s on 16 vCPUs (AMD EPYC)."]}}